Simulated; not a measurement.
{"material": "Fm-3m CaF₂(111) on P-3m1 CaMg₂As₂(0001)", "family": "junctions of semiconductors and insulators", "design": {"substrate": "CaMg2As2", "film": "CaF2", "fit": 1}, "method": "One abrupt interface between two stoichiometric slabs in vacuum, at 0 K, with the film strained to the substrate. Indices are on the axes of each space group's standard setting. Each crystal was relaxed beforehand in r²SCAN+rVV10 in VASP. The learned potential PET-MAD ranked its faces and endings, and with D3 chose the arrangement, and but for magnetic metals and some other magnets set the film's thinning and inner displacements and each slab's far face, which DFT holds as they are. r²SCAN+rVV10 in our DFT code (PAW, 480 eV, dipole correction) relaxed up to 6 Å on each side of the interface, and the same atoms of each slab alone, for up to three pairs of endings. The values are those of the pair with the highest work of separation less the cost of its two cuts, which is the potential's less what the bare slabs gain in DFT. Band edges are those of the unstrained bulk crystals in HSE06, plus any spin–orbit shift from r²SCAN in VASP, lined up by the atoms' potentials in each slab's middle, and followed to the interface along any field there.", "check_against_measurements": {"summary": "The valence offsets were compared with published measurements on 103 pairs, whatever face was measured, and the conduction offsets on 40, many of them derived from measured gaps. They were 0.91 and 0.93 eV off (root mean square). Half of the valence offsets were within 0.38 eV, but 19 missed by over 1 eV, and the worst by 3.9 eV. Sorted afterwards, those with a face that is said to be made neutral by a partly filled plane, or with a warning of a field, did no better than predicting no change, and those with a gap of over 6 eV were about 1.2 eV off. The work and the dipole are unchecked. About a fifth of the library was added after this comparison: most of its magnets, ordered alloys and semimetals, every crystal of over 24 atoms, and those with Pr, Nd or a noble gas.", "properties": {"valence offset": {"bar": "missed, with a mean error in a change of 0.92 eV, against a bar of 0.35 and 1.76 for predicting no change", "least_change_taken_as_resolved": "0.95 eV"}, "conduction offset": {"bar": "missed, with a mean error in a change of 0.70 eV, against a bar of 0.35 and 1.42 for predicting no change", "least_change_taken_as_resolved": "0.95 eV"}}}, "known_limit": "Our DFT code often warns that a k-mesh, which is shifted off Γ, lacks the crystal's symmetry. For 107 bulk crystals with that warning, the HSE06 gaps were within 0.1 eV of VASP's. Its effect on the slabs is untested.", "warnings": ["Nothing tests how far the two crystals would react in time, or whether this interface could be grown. Other faces, endings or oxygen contents can give very different values."], "substrate": {"formula": "CaMg2As2", "space_group": "P-3m1", "lattice_lengths_A": [4.335, 4.335, 7.099], "face": "(0001)", "cells_in_the_ending": 1, "outer_planes_before_relaxing": "Mg, As at 0.8 Å, Ca at 2.6 Å", "on_the_relaxed_bare_face": "each element's outermost atom lies at a depth of 0.0 Å for Mg, 0.6 Å for As and 2.5 Å for Ca", "hse06_gap_eV": 1.84, "r2scan_rvv10_gap_without_spin_orbit_coupling_eV": 1.64, "spin_orbit_coupling_included": true, "bare_ionisation_energy_eV": 3.96, "bare_electron_affinity_eV": 2.11}, "film": {"formula": "CaF2", "space_group": "Fm-3m", "lattice_lengths_A": [5.427, 5.427, 5.427], "face": "(111)", "cells_in_the_ending": 1, "outer_planes_before_relaxing": "F, Ca at 0.8 Å, F at 1.6 Å", "on_the_relaxed_bare_face": "each element's outermost atom lies at a depth of 0.0 Å for F and 0.8 Å for Ca", "note": "The lattice lengths are the unstrained crystal's, and the bare levels the strained film's.", "hse06_gap_eV": 9.49, "r2scan_rvv10_gap_without_spin_orbit_coupling_eV": 7.94, "spin_orbit_coupling_included": false, "bare_ionisation_energy_eV": 9.81, "bare_electron_affinity_eV": 0.32}, "fit": "4 cells of CaF₂(111) on 3 of CaMg₂As₂(0001), with [1-10] along [1-100], in 48.8 Å² and 117 atoms; the film is strained by −2.2% and −2.2% in the plane and +2.3% along its normal", "values": {"valence_offset_eV": -6.82, "conduction_offset_eV": 0.83, "work_of_separation_J_per_m2": 0.42, "shortest_distance_across_A": 2.1, "interface_dipole_eV": -0.97, "alignment": "straddling (type I), with the lower conduction edge in CaMg₂As₂ and the higher valence edge in CaMg₂As₂"}, "standard_errors": {}, "definitions": {"valence_offset_eV": "The film's valence edge less the substrate's.", "conduction_offset_eV": "The film's conduction edge less the substrate's.", "work_of_separation_J_per_m2": "The energy to part the interface into two relaxed slabs, with the film still strained.", "shortest_distance_across_A": "The shortest distance between an atom of the substrate and one of the film.", "interface_dipole_eV": "How far joining raises the film's levels against the substrate's, from where a common vacuum level puts them."}, "search": ["the learned potential PET-MAD, with D3's dispersion, relaxed 32 placings, and has a work of separation of 0.78 J/m² for this one", "CaMg₂As₂ ends, before relaxing and in one cell of its face, in Mg, As at 0.8 Å, Ca at 2.6 Å", "CaF₂ ends, before relaxing and in one cell of its face, in F, Ca at 0.8 Å, F at 1.6 Å"], "other_endings": [], "bonding": "shortest distance across 2.10 Å (F–Mg, the film's atom first); contacts within 1.17 times their covalent radii and 0.7 Å of both atoms' shortest: F–Mg 6.1 per nm² at 2.10–2.11 Å", "structure": {"cell_A": [[0.0, 7.509, 0.0], [-6.503, -3.755, 0.0], [0.0, 0.0, 53.76]], "symbols": "Mg As Ca As Mg Mg As Ca As Mg Mg As Ca As Mg Mg As Ca As Mg Mg As Ca As Mg Mg As Ca As Mg Mg As Ca As Mg Mg As Ca As Mg Mg As Ca As Mg F Ca F F Ca F F Ca F F Ca F F Ca F F Ca F F Ca F F Ca F F Ca F F Ca F F Ca F F Ca F F Ca F F Ca F F Ca F F Ca F F Ca F F Ca F F Ca F F Ca F F Ca F F Ca F F Ca F F Ca F", "substrate_atoms": 45, "positions_from_the_learned_potential_A": [[-2.17, 1.26, 7.39], [-4.34, 2.51, 8.01], [-4.33, 0.0, 9.85], [-2.17, 1.25, 11.59], [-4.34, 2.5, 12.41], [-2.17, 1.25, 14.31], [-4.34, 2.5, 15.13], [-4.34, -0.0, 16.91], [-2.17, 1.25, 18.69], [-4.34, 2.5, 19.51], [-2.17, 1.25, 21.41], [-4.33, 2.5, 22.19], [-4.34, 0.0, 24.0], [-2.12, 1.19, 25.72], [-4.2, 2.49, 26.47], [-4.34, -2.5, 7.39], [-0.0, 2.51, 8.01], [-6.5, -3.75, 9.85], [-4.34, 5.01, 11.59], [0.0, 2.5, 12.41], [-4.34, -2.5, 14.31], [0.0, 2.5, 15.13], [0.0, 0.0, 16.91], [-4.34, -2.5, 18.69], [0.0, 2.5, 19.51], [-4.34, -2.5, 21.41], [-0.0, 2.51, 22.19], [-0.0, 0.0, 24.0], [-4.42, -2.52, 25.72], [-0.06, 2.63, 26.47], [-0.0, 5.01, 7.39], [-2.17, -1.25, 8.01], [-2.16, 3.76, 9.85], [-6.5, 1.25, 11.59], [-2.17, 6.26, 12.41], [0.0, 5.01, 14.31], [-2.17, 6.26, 15.13], [-2.17, 3.75, 16.91], [0.0, 5.01, 18.69], [-2.17, 6.26, 19.51], [0.0, 5.01, 21.41], [-2.17, 6.25, 22.19], [-2.17, 3.76, 23.98], [-6.48, 1.33, 25.73], [-2.26, 6.16, 26.47], [-5.42, 1.91, 46.37], [-3.26, 1.9, 45.52], [-4.34, 3.78, 44.69], [-3.26, 1.9, 43.15], [-4.34, 3.78, 42.33], [-5.43, 1.9, 41.5], [-4.34, 3.78, 39.94], [-5.43, 1.9, 39.12], [-3.26, 1.9, 38.3], [-5.43, 1.9, 36.73], [-3.26, 1.9, 35.91], [-4.34, 3.78, 35.09], [-3.26, 1.9, 33.48], [-4.33, 3.78, 32.74], [-5.41, 1.89, 31.82], [-4.28, 3.79, 30.31], [-5.51, 1.91, 29.52], [-3.57, 2.2, 28.41], [-5.42, -1.85, 46.37], [-3.26, -1.85, 45.52], [-4.34, 0.03, 44.69], [-3.26, -1.85, 43.15], [-4.34, 0.03, 42.33], [-5.43, -1.85, 41.5], [-4.34, 0.03, 39.94], [-5.43, -1.85, 39.12], [-3.26, -1.85, 38.3], [-5.43, -1.85, 36.73], [-3.26, -1.85, 35.91], [-4.34, 0.03, 35.09], [-3.26, -1.85, 33.49], [-4.34, 0.02, 32.75], [-5.41, -1.83, 31.82], [-4.34, 0.03, 30.11], [-5.37, -1.93, 29.52], [-2.85, 5.77, 28.42], [-2.17, 3.78, 46.37], [-0.0, 3.78, 45.52], [-1.09, 5.66, 44.69], [-0.01, 3.78, 43.15], [-1.09, 5.66, 42.33], [-2.17, 3.78, 41.5], [-1.09, 5.66, 39.94], [-2.17, 3.78, 39.12], [-0.01, 3.78, 38.3], [-2.17, 3.78, 36.73], [-0.01, 3.78, 35.91], [-1.09, 5.66, 35.09], [-6.5, 0.03, 33.48], [-1.09, 5.65, 32.74], [-2.17, 3.78, 31.86], [-1.09, 5.59, 30.3], [-2.17, 3.77, 29.49], [-0.11, 3.33, 28.41], [-2.17, 0.03, 46.37], [-0.0, 0.03, 45.52], [-1.09, 1.9, 44.69], [-0.01, 0.03, 43.15], [-1.09, 1.9, 42.33], [-2.17, 0.03, 41.5], [-1.09, 1.9, 39.94], [-2.17, 0.03, 39.12], [-0.01, 0.03, 38.3], [-2.17, 0.03, 36.73], [-0.01, 0.03, 35.91], [-1.09, 1.9, 35.09], [-0.01, 0.03, 33.46], [-1.09, 1.91, 32.74], [-2.2, 0.01, 31.82], [-1.14, 1.93, 30.32], [-2.13, 0.1, 29.52], [-0.0, 0.03, 28.76]], "relaxed_positions_A": [[-2.17, 1.26, 7.39], [-4.34, 2.51, 8.01], [-4.33, 0.0, 9.85], [-2.17, 1.25, 11.59], [-4.34, 2.5, 12.41], [-2.17, 1.25, 14.31], [-4.34, 2.5, 15.13], [-4.34, 0.0, 16.91], [-2.17, 1.25, 18.69], [-4.34, 2.5, 19.51], [-2.17, 1.25, 21.41], [-4.33, 2.5, 22.23], [-4.34, 0.0, 24.01], [-2.09, 1.18, 25.83], [-4.19, 2.47, 26.5], [-4.34, -2.5, 7.39], [-0.0, 2.51, 8.01], [-6.5, -3.75, 9.85], [-4.34, 5.01, 11.59], [0.0, 2.5, 12.41], [-4.34, -2.5, 14.31], [0.0, 2.5, 15.13], [0.0, 0.0, 16.91], [-4.34, -2.5, 18.69], [0.0, 2.5, 19.51], [-4.34, -2.5, 21.41], [-0.0, 2.51, 22.23], [-0.0, 0.0, 24.01], [-4.44, -2.53, 25.84], [-0.05, 2.65, 26.5], [-0.0, 5.01, 7.39], [-2.17, -1.25, 8.01], [-2.16, 3.76, 9.85], [-6.5, 1.25, 11.59], [-2.17, 6.26, 12.41], [0.0, 5.01, 14.31], [-2.17, 6.26, 15.13], [-2.17, 3.75, 16.91], [0.0, 5.01, 18.69], [-2.17, 6.26, 19.51], [0.0, 5.01, 21.41], [-2.17, 6.25, 22.23], [-2.17, 3.76, 23.99], [-6.48, 1.36, 25.84], [-2.27, 6.15, 26.5], [-5.42, 1.89, 46.3], [-3.26, 1.89, 45.45], [-4.34, 3.77, 44.62], [-3.26, 1.89, 43.08], [-4.34, 3.77, 42.26], [-5.43, 1.89, 41.43], [-4.34, 3.77, 39.87], [-5.43, 1.89, 39.05], [-3.26, 1.89, 38.23], [-5.43, 1.89, 36.66], [-3.26, 1.89, 35.84], [-4.34, 3.77, 35.02], [-3.26, 1.87, 33.46], [-4.34, 3.76, 32.65], [-5.42, 1.88, 31.8], [-4.24, 3.79, 30.31], [-5.57, 1.83, 29.43], [-3.56, 2.13, 28.48], [-5.42, -1.86, 46.3], [-3.26, -1.86, 45.45], [-4.34, 0.01, 44.62], [-3.26, -1.86, 43.08], [-4.34, 0.01, 42.26], [-5.43, -1.87, 41.43], [-4.34, 0.01, 39.87], [-5.43, -1.86, 39.05], [-3.26, -1.86, 38.23], [-5.43, -1.87, 36.66], [-3.26, -1.86, 35.84], [-4.34, 0.01, 35.02], [-3.27, -1.85, 33.47], [-4.34, 0.01, 32.63], [-5.42, -1.86, 31.79], [-4.34, 0.02, 30.17], [-5.28, -1.96, 29.43], [-2.9, 5.79, 28.49], [-2.17, 3.77, 46.3], [-0.0, 3.77, 45.45], [-1.09, 5.65, 44.62], [-0.01, 3.77, 43.08], [-1.09, 5.64, 42.26], [-2.17, 3.77, 41.43], [-1.09, 5.64, 39.87], [-2.17, 3.77, 39.05], [-0.01, 3.77, 38.23], [-2.17, 3.77, 36.66], [-0.01, 3.77, 35.84], [-1.09, 5.64, 35.02], [-6.49, 0.01, 33.46], [-1.09, 5.64, 32.65], [-2.17, 3.77, 31.89], [-1.11, 5.55, 30.31], [-2.17, 3.77, 29.42], [-0.06, 3.36, 28.48], [-2.17, 0.02, 46.3], [-0.0, 0.01, 45.45], [-1.09, 1.89, 44.62], [-0.01, 0.01, 43.08], [-1.09, 1.89, 42.26], [-2.17, 0.01, 41.43], [-1.09, 1.89, 39.87], [-2.17, 0.01, 39.05], [-0.01, 0.01, 38.23], [-2.17, 0.01, 36.66], [-0.01, 0.01, 35.84], [-1.09, 1.89, 35.02], [-0.01, 0.01, 33.46], [-1.09, 1.9, 32.65], [-2.18, 0.01, 31.79], [-1.16, 1.96, 30.32], [-2.16, 0.18, 29.43], [-0.0, 0.02, 28.89]], "largest_force_eV_per_A": 0.022}, "run_times": ["structure search with the learned potential PET-MAD and D3 (117 atoms): 122 s on 16 vCPUs (Intel Xeon).", "r²SCAN+rVV10 potentials and edges of a bulk crystal in our DFT code, 2 runs (3 to 5 atoms): 8 to 9 s each on 16 vCPUs (AMD EPYC, Intel Xeon).", "HSE06 band edges of a bulk crystal in our DFT code, 2 runs (3 to 5 atoms): 5 to 8 s each on 16 vCPUs (AMD EPYC, Intel Xeon).", "r²SCAN+rVV10 relaxation of a slab in our DFT code, 3 runs (45 to 117 atoms): 40 to 871 s each on 16 vCPUs (AMD EPYC).", "r²SCAN+rVV10 single point of a slab in our DFT code, 3 runs (45 to 117 atoms): 50 to 301 s each on 16 vCPUs (AMD EPYC, Intel Xeon)."]}